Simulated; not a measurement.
{"series": "Selective deposition: each precursor on a layer of SiMe₃(NMe₂) [(dimethylamino)trimethylsilane] on hydroxylated monoclinic HfO₂(-111), with 2.3 terminal OH and 2.3 bridging OH per nm²", "what_changes": "the precursor", "about": "These values are gathered from the members' own records, and the series may have further members that aren't given here. A pair of members is compared in the methods that have both. The methods disagree on it if two put it in opposite orders, each by more than any stated margin, and it's otherwise too close to tell if one is within that margin. Signs are counted likewise. A percentage is null where the mean size is within the margin. Agreement between methods doesn't show that they're right.", "quantities": [{"quantity": "the whole precursor's adsorption energy on the full layer, in eV", "methods_and_checks": ["Plane-wave PAW DFT on slabs in the DFT code. Learned potentials proposed the structures, r²SCAN+rVV10 converged them, and any other method is a single point on those. Energies have no zero-point terms. Each member has the fastest of its searched reactions, by transition-state theory at 250 °C and 10 Pa, so the sort can change along the series. A product can fall back until its by-product leaves, or until a further step uses it up, which is assumed to take a second. An H atom that splits off an arriving molecule on a metal is assumed not to return. The layer is one packing in a small periodic cell, on an ideal slab, and a missing molecule repeats in every cell. A real layer has a range of gaps, and boundaries and dirt, and can spread aside to make room. A co-reactant can also change it, as by hydrolysing a silane's remaining ligands. So these numbers don't say whether a real film grows. No barrier in a layer has been checked against a measurement. Forty cases on layers were searched again, from another seed and with twice the effort. In r²SCAN+rVV10, 76 bound states moved by 0.06 eV on average (5% of the binding), and three were lower by 0.2 to 0.9 eV. 126 reactions' tops moved by 0.15 eV (13% of their mean distance from the gas's level): 12 were lower by 0.2 to 1.3 eV, and 14 higher by 0.2 to 1.0. So the fastest rate at 250 °C moved over a hundredfold on 17 of 75 faces. Both searches share their potentials and their rules for sites, and can miss the same path. These are calculated steps on ideal slabs, and no forecast of whether or where a film grows, even where the methods agree. A rule that we built on such steps called 22 of 50 published cases of selective deposition rightly (44%), where always saying “no selectivity” gets 25."], "members": [{"member": "HfCl₄ [hafnium tetrachloride]", "r²SCAN+rVV10": -0.34, "rev-vdW-DF2": -0.28, "optB88-vdW": -0.43, "HSE06-D3(BJ)": -0.45, "ωB97M-V": -0.4}, {"member": "MoO₂Cl₂ [dichlorodioxomolybdenum]", "r²SCAN+rVV10": -0.39, "rev-vdW-DF2": -0.28, "optB88-vdW": -0.46, "HSE06-D3(BJ)": -0.52, "ωB97M-V": -0.42}, {"member": "Ru(tmm)(CO)₃ [tricarbonyl(trimethylenemethane)ruthenium]", "r²SCAN+rVV10": -0.44, "rev-vdW-DF2": -0.36, "optB88-vdW": -0.55, "HSE06-D3(BJ)": -0.47, "ωB97M-V": -0.49}]}, {"quantity": "the energy of the fastest reaction's top on the full layer, from the reactants, in eV"}, {"quantity": "the whole precursor's adsorption energy on the layer with one molecule missing, in eV", "methods_and_checks": ["Plane-wave PAW DFT on slabs in the DFT code. Learned potentials proposed the structures, r²SCAN+rVV10 converged them, and any other method is a single point on those. Energies have no zero-point terms. Each member has the fastest of its searched reactions, by transition-state theory at 250 °C and 10 Pa, so the sort can change along the series. A product can fall back until its by-product leaves, or until a further step uses it up, which is assumed to take a second. An H atom that splits off an arriving molecule on a metal is assumed not to return. The layer is one packing in a small periodic cell, on an ideal slab, and a missing molecule repeats in every cell. A real layer has a range of gaps, and boundaries and dirt, and can spread aside to make room. A co-reactant can also change it, as by hydrolysing a silane's remaining ligands. So these numbers don't say whether a real film grows. No barrier in a layer has been checked against a measurement. Forty cases on layers were searched again, from another seed and with twice the effort. In r²SCAN+rVV10, 76 bound states moved by 0.06 eV on average (5% of the binding), and three were lower by 0.2 to 0.9 eV. 126 reactions' tops moved by 0.15 eV (13% of their mean distance from the gas's level): 12 were lower by 0.2 to 1.3 eV, and 14 higher by 0.2 to 1.0. So the fastest rate at 250 °C moved over a hundredfold on 17 of 75 faces. Both searches share their potentials and their rules for sites, and can miss the same path. These are calculated steps on ideal slabs, and no forecast of whether or where a film grows, even where the methods agree. A rule that we built on such steps called 22 of 50 published cases of selective deposition rightly (44%), where always saying “no selectivity” gets 25."], "members": [{"member": "HfCl₄ [hafnium tetrachloride]", "r²SCAN+rVV10": -2.54, "rev-vdW-DF2": -1.97, "optB88-vdW": -2.23, "HSE06-D3(BJ)": -2.81, "ωB97M-V": -2.75}, {"member": "MoO₂Cl₂ [dichlorodioxomolybdenum]", "r²SCAN+rVV10": -2.1, "rev-vdW-DF2": -1.57, "optB88-vdW": -1.81, "HSE06-D3(BJ)": -2.15, "ωB97M-V": -2.09}, {"member": "Ru(tmm)(CO)₃ [tricarbonyl(trimethylenemethane)ruthenium]", "r²SCAN+rVV10": -0.66, "rev-vdW-DF2": -0.31, "optB88-vdW": -0.67, "HSE06-D3(BJ)": -0.61, "ωB97M-V": -0.71}]}, {"quantity": "the energy of the fastest reaction's top on the layer with one molecule missing, from the reactants, in eV"}]}